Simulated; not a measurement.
{"series": "Single impacts of Ar on bare Si(100), with buckled dimers (p(2×2)), along the normal, aimed at a point 0.1 Å from the middle of the widest gap between the top atoms", "what_changes": "the impact's energy", "about": "These values are gathered from the members' own records, and the series may have further members that aren't given here. A pair of members is compared in the methods that have both. The methods disagree on it if two put it in opposite orders, each by more than any stated margin, and it's otherwise too close to tell if one is within that margin. Signs are counted likewise. A percentage is null where the mean size is within the margin. Agreement between methods doesn't show that they're right.", "quantities": [{"quantity": "the share of its energy that the projectile takes away, in %", "methods_and_checks": ["Each value is from one trajectory of a neutral atom into a slab at rest, by Born–Oppenheimer dynamics in VASP in the functional that is named. It hasn't been checked against measurements. The periodic cells are small, which can change what leaves and the damage. Such cells were tested against much larger ones with Ar, on a learned potential. Where either cell lost an atom off its top, both lost as many in about 70%. The counts of broken bonds differed by 28% of their mean. Bonds are judged by distance."], "members": [{"member": "15 eV", "note": "In r²SCAN: The Ar is reflected, and keeps 0.47 eV (3.1% of its energy). Nothing else leaves within 702 fs. No bond is left broken or new. Its own record lists a doubt.", "r²SCAN": 3.1}, {"member": "25 eV", "note": "In r²SCAN: The Ar is reflected, and keeps 0.78 eV (3.1% of its energy). Nothing else leaves within 700 fs. The impact reaches the slab's back, so the slab wasn't relaxed. Its own record lists a doubt.", "r²SCAN": 3.1}, {"member": "35 eV", "note": "In r²SCAN: The Ar is reflected, and keeps 0.92 eV (2.6% of its energy). Knocked out through the back: Si. The impact reaches the slab's back, so the slab wasn't relaxed. Its own record lists a doubt.", "r²SCAN": 2.6}, {"member": "50 eV", "note": "In r²SCAN: The Ar is reflected, and keeps 1.21 eV (2.4% of its energy). Knocked out through the back: Si. The impact reaches the slab's back, so the slab wasn't relaxed. Its own record lists a doubt.", "r²SCAN": 2.4}, {"member": "75 eV", "note": "In r²SCAN: The Ar is reflected, and keeps 0.89 eV (1.2% of its energy). Knocked out through the back: Si. The impact reaches the slab's back, so the slab wasn't relaxed. Its own record lists a doubt.", "r²SCAN": 1.2}]}, {"quantity": "the projectile's greatest depth beneath the host's highest atom, in Å", "methods_and_checks": ["Each value is from one trajectory of a neutral atom into a slab at rest, by Born–Oppenheimer dynamics in VASP in the functional that is named. It hasn't been checked against measurements."], "members": [{"member": "15 eV", "note": "Its own record lists a doubt.", "r²SCAN": 1.5}, {"member": "25 eV", "note": "Its own record lists a doubt.", "r²SCAN": 2.93}, {"member": "35 eV", "note": "Its own record lists a doubt.", "r²SCAN": 3.38}, {"member": "50 eV", "note": "Its own record lists a doubt.", "r²SCAN": 3.8}, {"member": "75 eV", "note": "Its own record lists a doubt.", "r²SCAN": 4.2}]}, {"quantity": "the greatest kinetic energy of any of the slab's atoms, in eV", "methods_and_checks": ["Each value is from one trajectory of a neutral atom into a slab at rest, by Born–Oppenheimer dynamics in VASP in the functional that is named. It hasn't been checked against measurements."], "members": [{"member": "15 eV", "note": "Its own record lists a doubt.", "r²SCAN": 3.55}, {"member": "25 eV", "note": "Its own record lists a doubt.", "r²SCAN": 12.77}, {"member": "35 eV", "note": "Its own record lists a doubt.", "r²SCAN": 22.44}, {"member": "50 eV", "note": "Its own record lists a doubt.", "r²SCAN": 36.97}, {"member": "75 eV", "note": "Its own record lists a doubt.", "r²SCAN": 61.0}]}, {"quantity": "the potential energy at the step with the greatest force on the projectile, in eV", "methods_and_checks": ["Single points in VASP on structures from one r²SCAN trajectory for each member, counted from the slab at rest and the projectile far away. All the methods share those structures, and what an impact leaves is partly chance, so their agreement doesn't make a jump between members a trend. No such energy has been checked against a measurement."], "members": [{"member": "15 eV", "note": "Its own record lists a doubt.", "r²SCAN": 9.28, "r²SCAN+rVV10": 9.09, "PBEsol": 8.46, "RPBE": 9.72}, {"member": "25 eV", "note": "Its own record lists a doubt.", "r²SCAN": 13.47, "r²SCAN+rVV10": 13.29, "PBEsol": 12.56, "RPBE": 13.96}, {"member": "35 eV", "note": "Its own record lists a doubt.", "r²SCAN": 17.9, "r²SCAN+rVV10": 17.71, "PBEsol": 16.87, "RPBE": 18.39}, {"member": "50 eV", "note": "Its own record lists a doubt.", "r²SCAN": 24.2, "r²SCAN+rVV10": 24.02, "PBEsol": 23.04, "RPBE": 24.68}, {"member": "75 eV", "note": "Its own record lists a doubt.", "r²SCAN": 34.15, "r²SCAN+rVV10": 33.96, "PBEsol": 32.82, "RPBE": 34.6}], "agreement": {"margin": 0.2, "all methods": {"on_each_member's_sign": {"agree": 5, "disagree": 0}, "on_each_pair's_order": {"agree": 10, "disagree": 0}}, "r²SCAN+rVV10 against r²SCAN": {"on_each_member's_sign": {"agree": 5, "disagree": 0}, "on_each_pair's_order": {"agree": 10, "disagree": 0}, "mean_difference": -0.186, "mean_absolute_difference_as_percent_of_the_mean_size": 0.9, "mean_absolute_difference_in_changes_between_members_as_percent_of_their_mean_size": 0.0}, "PBEsol against r²SCAN": {"on_each_member's_sign": {"agree": 5, "disagree": 0}, "on_each_pair's_order": {"agree": 10, "disagree": 0}, "mean_difference": -1.05, "mean_absolute_difference_as_percent_of_the_mean_size": 5.3, "mean_absolute_difference_in_changes_between_members_as_percent_of_their_mean_size": 2.1}, "RPBE against r²SCAN": {"on_each_member's_sign": {"agree": 5, "disagree": 0}, "on_each_pair's_order": {"agree": 10, "disagree": 0}, "mean_difference": 0.47, "mean_absolute_difference_as_percent_of_the_mean_size": 2.4, "mean_absolute_difference_in_changes_between_members_as_percent_of_their_mean_size": 0.2}}}]}